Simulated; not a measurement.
{"formula": "LaNiAl", "space_group": "P2_1/c", "property": "Bader charges", "method": {"name": "r²SCAN, with Bader's analysis of the density", "program": "our DFT code", "known_error": "In our tests on over 100 crystals, our DFT code's and VASP's mean charges of an element differed by 0.01 e in the median, and by about 0.3 e at most, in perchlorates, where our DFT code's match a calculation with all the electrons."}, "notes": ["A Bader charge is not an oxidation state: in a salt it's usually smaller, and in an alloy it also counts how the atoms share the space.", "Our own script averages the atoms' charges, and gives any maximum of the density on a bond between two like atoms of a non-metal or metalloid to those atoms.", "Electrons between the atoms, as in an electride, count as an atom's unless the density has a maximum there."], "structure": {"cell": {"a": 5.959, "b": 6.45, "c": 8.178, "beta": 125.8}, "sites": [["La", "4e", 0.201, 0.1359, 0.409], ["Ni", "4e", 0.3624, 0.6188, 0.3362], ["Al", "4e", 0.2854, 0.6278, 0.5938]], "relaxed_in": "r²SCAN", "starting_structure": "a guess, made by putting other elements into another crystal's structure, and relaxing or resizing it with learned potentials"}, "values": {"mean_charges_e": {"La": 1.26, "Ni": -2.01, "Al": 0.75}, "mean_basin_volumes_Å3": {"La": 23.7, "Ni": 24.4, "Al": 15.6}}, "ground_state": {"method": "r²SCAN", "program": "our DFT code", "energy_above_hull_meV_per_atom": 0, "magnetic_order": "none"}, "run_times": {"this_property": ["Our DFT code, r²SCAN single point with Bader charges (12 atoms, 360 k-points): 36 s on 16 vCPUs (Intel Xeon)."]}}